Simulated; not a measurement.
{"formula": "Pd5Zn3", "space_group": "Pbam", "property": "plasma frequency and Fermi velocity", "method": {"name": "r²SCAN", "program": "The DFT code and BoltzTraP2 26.3.1", "known_error": "In our tests on 28 metals, its plasma frequencies missed the measured ones by 13% in the median and were mostly too high, most of all in the magnets Fe and FeSn, at 1.7 and 2.6 times the measured."}, "notes": ["BoltzTraP2 interpolated the bands from 1035 irreducible k-points. The sums over the Fermi surface are at 300 K, without spin–orbit coupling. The plasma frequency is Drude's, unscreened. All electrons are taken to have one mean free path λ, which isn't calculated. Correlations that make electrons heavier are left out."], "values": {"plasma_frequency_eV": 3.85, "rms_fermi_velocity_1e5_m_per_s": 5.61, "resistivity_times_mean_free_path_1e-16_ohm_m2": 20.3, "lowest_plasma_frequency_eV": 3.17, "highest_plasma_frequency_eV": 4.31, "resistivity_times_mean_free_path_along_best_axis_1e-16_ohm_m2": 16.8, "resistivity_times_mean_free_path_along_worst_axis_1e-16_ohm_m2": 29.6}, "structure": {"cell": {"a": 5.323, "b": 10.275, "c": 4.166}, "sites": [["Pd", "2a", 0, 0, 0], ["Pd", "4g", 0.1278, 0.2649, 0], ["Pd", "4h", 0.1705, 0.6123, 0.5], ["Zn", "2c", 0, 0.5, 0], ["Zn", "4h", 0.1571, 0.8666, 0.5]], "relaxed_in": "r²SCAN", "starting_structure": "a guess, made by putting other elements into another crystal's structure, and relaxing or resizing it with learned potentials"}, "ground_state": {"method": "r²SCAN", "program": "dft", "energy_above_hull_meV_per_atom": 0, "magnetic_order": "none"}, "notes_on_the_results": {"notes": ["The plasma frequency is 4.31 eV along c, 3.99 along a and 3.17 along b, with a root mean square of 3.85. On their own k-mesh, these sums have 0.26 states per eV and atom at the Fermi level.", "The resistivity times λ is 16.8 × 10⁻¹⁶ Ω m² along c, 18.4 along a and 29.6 along b, with a harmonic mean of 20.3."]}, "run_times": {"this_property": ["r²SCAN single point with band energies, 8 runs (16 atoms, 210 k-points): from 11 s (bands at 72 k-points) to 39 s (bands at 320 k-points) on 16 vCPUs (AMD EPYC), summing to 3.6 min.", "BoltzTraP2, band interpolation and Boltzmann transport, 4 runs (16 atoms): from 6 s (7 bands, 177 irreducible k-points) to 11 s (7 bands, 1,035 irreducible k-points) on 4 vCPUs (AMD EPYC), summing to 31 s.", "Together these used 60 vCPU-minutes."]}}